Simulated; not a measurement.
{"formula": "GaV2S4", "space_group": "Imm2", "property": "Bader charges", "method": {"name": "r²SCAN, with Bader's analysis of the density", "program": "our DFT code", "known_error": "In our tests on over 100 crystals, our DFT code's and VASP's mean charges of an element differed by 0.01 e in the median, and by about 0.3 e at most, in perchlorates, where our DFT code's match a calculation with all the electrons."}, "notes": ["A Bader charge is not an oxidation state: in a salt it's usually smaller, and in an alloy it also counts how the atoms share the space.", "Our own script averages the atoms' charges, and gives any maximum of the density on a bond between two like atoms of a non-metal or metalloid to those atoms.", "Electrons between the atoms, as in an electride, count as an atom's unless the density has a maximum there.", "The remaining notes are on the crystal's structure and ground state.", "r²SCAN can give a metal moments that are too large, or that the real one lacks, and can choose the wrong order."], "caution": "The crystal's structure or ground state is in some doubt; see the notes after the results.", "structure": {"cell": {"a": 3.221, "b": 14.746, "c": 5.581}, "sites": [["Ga", "2a", 0, 0, 0], ["V", "4d", 0, 0.2506, 0.0258], ["S", "4d", 0, 0.1507, 0.6936], ["S", "4d", 0, 0.3488, 0.6925]], "relaxed_in": "r²SCAN", "starting_structure": "a guess, made by putting other elements into a structure that a learned potential had relaxed, and scaling its cell"}, "values": {"mean_charges_e": {"Ga": 0.68, "V": 1.47, "S": -0.9}, "mean_basin_volumes_Å3": {"Ga": 21.5, "V": 9.1, "S": 22.8}}, "ground_state": {"method": "r²SCAN", "program": "our DFT code", "energy_above_hull_meV_per_atom": 239, "magnetic_order": "antiferromagnetic"}, "notes_on_the_results": {"notes": ["The remaining notes are on the crystal's structure and ground state.", "In its magnetic order, a distortion shifts atoms by up to 0.03 Å, which is averaged out in the structure that is given.", "The ground state's bands, in r²SCAN, touch or overlap only slightly, and that functional can close a real gap."]}, "run_times": {"this_property": ["Our DFT code, r²SCAN single point with Bader charges (14 atoms, 450 k-points, spin-polarised): 1.8 min on 16 vCPUs (Intel Xeon)."]}}